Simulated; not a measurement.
{"formula": "Y2CuP2O", "space_group": "C2/m", "property": "effective masses", "method": {"name": "r²SCAN without spin–orbit coupling or phonons, as the bare bands' conductivity masses, averaged over each edge's carriers at 300 K", "program": "The DFT code and BoltzTraP2 26.3.1", "known_error": "Our tests don't cover masses that fail their checks, or that are from a gap under 0.1 eV."}, "notes": ["Carrier masses, by BoltzTraP2 on the DFT code's bands in r²SCAN without spin–orbit coupling, whose gap is 0.09 eV. They are averaged over the carriers in all of a band edge's valleys at 300 K, with one relaxation time. Below, k is in the reciprocal axes of the conventional cell. The figures in these notes are only a guide, and aren't given as values.", "The remaining notes are on the crystal's structure and ground state.", "r²SCAN puts Cu's and Ag's filled d levels too high, so such a compound's gap is typically 0.6 to 1.1 eV too narrow, and can close."], "caution": "Some of these results are doubtful; see the notes after them.", "values": {"electron_mass_mₑ": null, "hole_mass_mₑ": null}, "structure": {"cell": {"a": 14.441, "b": 3.992, "c": 10.129, "beta": 134.25}, "sites": [["Y", "4i", 0.1234, 0, 0.4422], ["Y", "4i", 0.175, 0, 0.1419], ["Cu", "4i", 0.3578, 0, 0.1116], ["P", "4i", 0.1497, 0, 0.7684], ["P", "4i", 0.4725, 0, 0.8656], ["O", "4i", 0.2848, 0, 0.439]], "relaxed_in": "r²SCAN", "starting_structure": "a guess, made by putting other elements into a known structure and scaling its cell"}, "ground_state": {"method": "r²SCAN", "program": "dft", "energy_above_hull_meV_per_atom": 34, "magnetic_order": "none"}, "notes_on_the_results": {"notes": ["Electrons, whose edge lies at a point near k = (0.37, 0, −0.51): 0.16 mₑ along b, 0.36 at 12° from a and 2.38 at 12° from the normal to the ab plane, with a harmonic mean of 0.32. Their density-of-states mass, with all bands and valleys, is 0.76 mₑ. At the edge's own wavevector, the next band lies 1.24 eV higher. Among the states within 0.1 eV of the edge, that vertical distance falls to about 0.80 eV.", "Holes, whose edge lies at a point near k = (0.22, 0, 0.22): 0.12 mₑ along b, 0.54 at 5° from a and 1.30 at 5° from the normal to the ab plane, with a harmonic mean of 0.28. Their density-of-states mass, with all bands and valleys, is 0.65 mₑ. At the edge's own wavevector, the next band lies 0.50 eV lower. Among the states within 0.1 eV of the edge, that vertical distance falls to about 0.26 eV.", "With a gap under 0.1 eV the masses are unsure, since a slight error in the levels could close it, or change a light mass greatly.", "The remaining notes are on the crystal's structure and ground state.", "The crystal's relaxation moved far from the starting structure."]}, "run_times": {"this_property": ["r²SCAN single point with band energies, 5 runs (12 atoms, 120 k-points): from 12 s (bands at 246 k-points) to 18 s (bands at 267 k-points) on 16 vCPUs (AMD EPYC), summing to 72 s.", "r²SCAN single point with band energies (12 atoms, 120 k-points, bands at 2 k-points): 14 s on 4 vCPUs (AMD EPYC).", "BoltzTraP2, band interpolation and Boltzmann transport (12 atoms, 4 bands, 573 irreducible k-points): 9 s on 4 vCPUs (AMD EPYC).", "Together these used 21 vCPU-minutes."]}}